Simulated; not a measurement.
{"formula": "Ba2Ga(OH)7", "space_group": "C2/c", "property": "orbital make-up of the electronic states", "method": {"name": "r²SCAN, with Löwdin's projections of the states", "program": "our DFT code", "known_error": "In our tests on 61 crystals, our DFT code and VASP agreed within 0.05 eV on a centre and 1 point on a share nine times in ten, but another choice of orbitals often changes a share by 10 to 60% of itself, and typically moves a centre by 0.1 eV, or by 0.3 for an early metal's d and 0.7 for a metal's p."}, "notes": ["Our DFT code projects the states on free atoms' orbitals, made orthogonal by Löwdin's method, and our own script averages over energy, so counts and shares are approximate.", "A shell's centre is the mean energy of the middle 80% of its filled states, over all its element's atoms, and its marks are the means around their 10% and 90% points. Its count includes its share of the bonds, so a formally empty shell has one too.", "What a shell has below the lowest energy that is counted, as in the 2s bands of N, O and F, is left out, so its count can be short.", "Energies are from the valence-band top, and states are counted down to −12 eV, or −17 for Ba 5p and Ga 4s. A shell may have gaps between its marks, so its centre is a mean and needn't be a level. Weight in a distant band can pull a mark far out, and the centre too.", "The shares of the highest filled and the lowest empty state are means over any states that are degenerate with them. Those within 0.3 eV can differ, since a flatter band nearby can outweigh that state.", "The empty d shell of Ba is projected on for the shares, and not for the counts.", "The d shell of Ba is wide enough to take in part of the neighbours' states, so its weight in the filled states can be too high.", "These states are calculated without spin–orbit coupling, which would split Ba 5p.", "The remaining notes are on the crystal's structure and ground state.", "The gap in r²SCAN is typically 20 to 30% too narrow, by our tests."], "caution": "Some of these results are doubtful; see the notes after them.", "values": {"filled_shells": {"Ba 5p": {"electrons_per_atom": 5.9, "centre_eV": -9.83, "lower_mark_eV": -10.0, "upper_mark_eV": -8.7}, "Ga 4s": {"electrons_per_atom": 0.5, "centre_eV": -5.51, "lower_mark_eV": -6.0, "upper_mark_eV": -2.7}, "Ga 4p": {"electrons_per_atom": 0.8, "centre_eV": -3.49, "lower_mark_eV": -5.7, "upper_mark_eV": -1.6}, "O 2p": {"electrons_per_atom": 5.1, "centre_eV": -1.88, "lower_mark_eV": -5.1, "upper_mark_eV": -0.2}, "H 1s": {"electrons_per_atom": 0.3, "centre_eV": -4.73, "lower_mark_eV": -5.8, "upper_mark_eV": -3.1}}, "shares_within_0.3_eV_of_the_valence_band_top_percent": {"O 2p": 95, "Ba 5d": 2, "the rest": 3}, "shares_within_0.3_eV_of_the_conduction_band_bottom_percent": {"H 1s": 14, "O 2p": 7, "Ga 4s": 6, "Ba 5d": 3, "the rest": 69}, "shares_of_the_highest_filled_state_percent": {"O 2p": 97, "the rest": 3}, "shares_of_the_lowest_empty_state_percent": {"H 1s": 13, "Ga 4s": 6, "O 2p": 5, "Ba 5d": 2, "the rest": 73}}, "structure": {"cell": {"a": 11.696, "b": 6.213, "c": 10.36, "beta": 99.69}, "sites": [["Ba", "8f", 0.1222, 0.1939, 0.6341], ["Ga", "4c", 0.25, 0.25, 0], ["O", "4e", 0, 0.4893, 0.25], ["O", "8f", 0.1084, 0.0744, 0.9042], ["O", "8f", 0.1739, 0.4772, 0.4609], ["O", "8f", 0.1917, 0.2235, 0.1718], ["H", "4e", 0, 0.3344, 0.25], ["H", "8f", 0.1112, 0.5071, 0.8851], ["H", "8f", 0.1323, 0.3299, 0.1767], ["H", "8f", 0.1411, 0.0511, 0.3691]], "relaxed_in": "r²SCAN", "starting_structure": "a guess, made by putting other elements into another crystal's structure, and relaxing or resizing it with learned potentials"}, "ground_state": {"method": "r²SCAN", "program": "our DFT code", "energy_above_hull_meV_per_atom": 0, "magnetic_order": "none"}, "notes_on_the_results": {"notes": ["The highest energy at which Ba 5p holds most of the states is −9.60 eV, and the next band begins 3.45 eV above that.", "The rest of the states lies in shells that aren't named, such as most elements' outer s, or in no orbital, as between the atoms. At the conduction-band bottom it is so large that the named shells are a poor description. Most metals' empty p shells aren't projected on, so their neighbours' counts and shares take in part of that weight."]}, "run_times": {"this_property": ["Our DFT code, r²SCAN single point with density of states, 2 runs (34 atoms, 75 k-points, 600-point k-mesh for the density of states): 67 to 96 s each on 16 vCPUs (Intel Xeon).", "Of these, the runs added for the analysis of the shells (methods run: r²SCAN) used 18 vCPU-minutes.", "Of these, the runs added for the analysis of the band edges (methods run: r²SCAN) used 26 vCPU-minutes.", "A calculation may also rest on runs that weren't added for it."]}}